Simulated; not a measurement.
{"formula": "Ge3O4", "space_group": "Pbam", "property": "Bader charges", "method": {"name": "r²SCAN, with Bader's analysis of the density", "program": "our DFT code", "known_error": "In our tests on over 100 crystals, our DFT code's and VASP's mean charges of an element differed by 0.01 e in the median, and by about 0.3 e at most, in perchlorates, where our DFT code's match a calculation with all the electrons."}, "notes": ["Sites are numbered by element in the order of the structure's list, and are given only where an element's atoms differ by 0.05 e or more.", "A Bader charge is not an oxidation state: in a salt it's usually smaller, and in an alloy it also counts how the atoms share the space.", "Our own script averages the atoms' charges, and gives any maximum of the density on a bond between two like atoms of a non-metal or metalloid to those atoms.", "The remaining notes are on the crystal's structure and ground state.", "The gap in r²SCAN is typically 20 to 30% too narrow, by our tests."], "caution": "The crystal's structure or ground state is in some doubt; see the notes after the results.", "values": {"mean_charges_e": {"Ge": 1.72, "O": -1.29}, "charges_of_unlike_sites_e": {"Ge1": 2.51, "Ge2": 1.32}, "mean_basin_volumes_Å3": {"Ge": 13.4, "O": 12.6}}, "structure": {"cell": {"a": 8.448, "b": 7.383, "c": 2.903}, "sites": [["Ge", "2a", 0, 0, 0], ["Ge", "4h", 0.1616, 0.3553, 0.5], ["O", "4g", 0.1638, 0.1777, 0], ["O", "4h", 0.1014, 0.8758, 0.5]], "relaxed_in": "r²SCAN", "starting_structure": "a guess, made by putting other elements into another crystal's structure, and relaxing or resizing it with learned potentials"}, "ground_state": {"method": "r²SCAN", "program": "our DFT code", "energy_above_hull_meV_per_atom": 173, "magnetic_order": "none"}, "notes_on_the_results": {"notes": ["The remaining notes are on the crystal's structure and ground state.", "The crystal's relaxation moved far from the starting structure.", "Another structure of this formula, one built by analogy with a form of Pb₃O₄, in space group P4_2/mbc, lies 73 meV per atom below the crystal."]}, "run_times": {"this_property": ["Our DFT code, r²SCAN single point with Bader charges (14 atoms, 216 k-points): 20 s on 4 vCPUs (AMD EPYC)."]}}